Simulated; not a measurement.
{"material": "amorphous Al₇₂Sr₁₆Si₁₂ oxide", "family": "silicate, aluminate and oxynitride glasses", "design": {"Al": 72, "Mg": 0, "Sr": 16, "La": 0, "Y": 0, "Sc": 0, "Ta": 0, "Ti": 0, "nitrogen": 0}, "nominal_atomic_percent": {"Al": 29.03, "Sr": 6.45, "Si": 4.84, "O": 59.68}, "method": "One small cell of this glass, which a learned potential quenched from the melt. r²SCAN in the DFT code relaxed the atoms without spin, in a cell whose volume the potential had set, and HSE06 was run on the result. A gap lies between a cell's highest filled and lowest empty levels at Γ, so tail and defect states count. The formation energy is from the elements' crystals and O₂ and N₂ molecules, with no correction. The quench is many orders of magnitude faster than any real melt's, and the glass has no hydrogen or pores, so a deposited film may be denser or lighter. This composition may crystallise or unmix when it is really melted.", "check_against_measurements": "None of these values has been checked against measurements.", "atoms_in_the_cell": {"Al": 24, "O": 49, "Si": 4, "Sr": 5}, "shows_crystalline_order": false, "formation_energy_ev_per_atom": -3.143, "r2scan_gap_ev": 4.237, "hse06_gap_ev": 5.293, "relaxation": {"converged": true, "steps": 7, "energy_change_ev": -0.077, "largest_force_left_ev_per_angstrom": 0.028}, "structure_from_the_learned_potential": {"cubic_cell_side_angstrom": 10.21, "positions_angstrom": {"Al": [[4.218, 2.801, 8.363], [6.751, 2.297, 6.92], [5.813, 0.007, 8.505], [1.325, 1.553, 7.795], [5.966, 3.133, 3.983], [9.047, 3.586, 7.809], [6.692, 4.793, 9.114], [1.199, 5.569, 5.013], [10.206, 6.952, 1.104], [3.978, 5.12, 5.92], [1.272, 3.447, 2.781], [3.74, 2.316, 2.514], [8.994, 3.779, 0.84], [7.131, 4.835, 5.684], [1.797, 4.531, 7.955], [3.514, 8.564, 6.651], [5.511, 10.16, 3.193], [8.715, 0.457, 8.737], [7.15, 7.839, 4.43], [5.83, 7.297, 7.179], [5.114, 4.526, 1.016], [1.284, 8.895, 9.114], [1.957, 0.532, 4.749], [7.595, 5.49, 2.415]], "O": [[5.857, 8.959, 4.369], [7.509, 9.473, 8.333], [7.001, 2.284, 5.211], [2.035, 5.075, 9.583], [4.321, 9.268, 2.1], [1.584, 6.406, 1.624], [0.615, 9.906, 3.892], [0.836, 7.229, 4.443], [6.83, 0.212, 2.019], [3.065, 9.44, 5.171], [9.807, 8.237, 2.257], [8.8, 0.69, 0.283], [1.085, 5.606, 6.773], [4.912, 1.542, 3.673], [6.977, 6.696, 5.876], [8.777, 8.419, 4.807], [2.153, 8.475, 7.708], [3.44, 4.109, 7.304], [0.058, 7.72, 9.697], [4.249, 6.82, 6.447], [9.156, 5.493, 1.493], [6.482, 6.497, 8.601], [7.074, 7.05, 2.879], [0.504, 4.264, 4.079], [5.147, 8.939, 7.33], [8.48, 4.207, 9.361], [5.118, 3.846, 9.579], [7.43, 4.416, 3.811], [5.047, 3.58, 2.462], [4.05, 5.939, 1.044], [1.207, 1.371, 6.062], [2.25, 9.361, 0.325], [7.668, 2.751, 1.447], [0.558, 3.201, 8.011], [6.667, 4.006, 7.441], [3.536, 1.305, 1.103], [0.098, 2.914, 1.614], [8.805, 4.509, 6.325], [8.406, 1.883, 7.602], [2.805, 1.838, 8.617], [5.389, 4.366, 5.217], [6.476, 1.246, 9.752], [2.605, 3.931, 1.746], [0.326, 0.209, 8.584], [2.885, 5.377, 4.616], [2.151, 1.932, 3.424], [6.683, 5.284, 0.845], [4.777, 9.513, 9.792], [5.319, 1.56, 7.575]], "Si": [[7.359, 1.253, 0.877], [3.732, 9.963, 0.71], [10.095, 8.422, 3.857], [2.532, 5.355, 0.86]], "Sr": [[0.62, 0.516, 1.51], [3.316, 7.474, 3.452], [9.368, 2.448, 4.866], [6.391, 7.914, 0.609], [9.4, 7.169, 7.219]]}}, "structure_relaxed_by_dft": {"cubic_cell_side_angstrom": 10.21, "positions_angstrom": {"Al": [[4.211, 2.771, 8.362], [6.737, 2.3, 6.9], [5.804, 0.02, 8.516], [1.315, 1.53, 7.787], [5.954, 3.16, 3.987], [9.023, 3.596, 7.797], [6.689, 4.794, 9.097], [1.209, 5.534, 5.016], [0.01, 6.927, 1.107], [3.968, 5.115, 5.935], [1.259, 3.418, 2.792], [3.729, 2.332, 2.509], [8.986, 3.778, 0.849], [7.149, 4.855, 5.684], [1.788, 4.503, 7.959], [3.512, 8.555, 6.665], [5.517, 10.191, 3.208], [8.717, 0.475, 8.742], [7.16, 7.88, 4.422], [5.835, 7.308, 7.175], [5.119, 4.519, 0.994], [1.303, 8.883, 9.138], [1.971, 0.499, 4.753], [7.575, 5.518, 2.407]], "O": [[5.901, 9.022, 4.398], [7.504, 9.491, 8.363], [7.017, 2.319, 5.196], [1.974, 5.026, 9.605], [4.326, 9.283, 2.128], [1.574, 6.355, 1.655], [0.655, 9.867, 3.866], [0.819, 7.205, 4.483], [6.828, 0.278, 2.036], [3.062, 9.395, 5.166], [9.827, 8.201, 2.26], [8.773, 0.759, 0.279], [1.123, 5.608, 6.782], [4.894, 1.57, 3.686], [6.991, 6.728, 5.865], [8.795, 8.449, 4.79], [2.134, 8.482, 7.708], [3.426, 4.083, 7.308], [0.077, 7.706, 9.709], [4.254, 6.814, 6.451], [9.143, 5.49, 1.5], [6.48, 6.499, 8.594], [7.08, 7.093, 2.867], [0.497, 4.239, 4.088], [5.145, 8.943, 7.338], [8.483, 4.203, 9.367], [5.124, 3.836, 9.562], [7.413, 4.457, 3.81], [5.036, 3.61, 2.464], [4.021, 5.896, 1.016], [1.19, 1.318, 6.061], [2.262, 9.352, 0.354], [7.624, 2.799, 1.436], [0.541, 3.181, 7.982], [6.718, 4.007, 7.434], [3.566, 1.31, 1.105], [0.079, 2.903, 1.626], [8.835, 4.552, 6.311], [8.394, 1.884, 7.585], [2.802, 1.797, 8.6], [5.397, 4.386, 5.244], [6.425, 1.27, 9.76], [2.596, 3.892, 1.761], [0.32, 0.195, 8.603], [2.892, 5.362, 4.609], [2.142, 1.909, 3.426], [6.663, 5.317, 0.834], [4.783, 9.502, 9.807], [5.315, 1.558, 7.553]], "Si": [[7.322, 1.302, 0.87], [3.746, 9.964, 0.73], [10.117, 8.4, 3.851], [2.513, 5.307, 0.87]], "Sr": [[0.596, 0.506, 1.491], [3.335, 7.454, 3.429], [9.383, 2.413, 4.891], [6.442, 7.943, 0.551], [9.495, 7.195, 7.135]]}}, "run_times": ["a learned potential's quench at 7 K/ps in LAMMPS, 4 melts to a run, 4 runs (399 to 400 atoms): 3,048 to 3,181 s each on 4 vCPUs (AMD EPYC).", "a learned potential's quench of 6 small cells in LAMMPS (82 atoms): 274 s on 4 vCPUs (AMD EPYC).", "r²SCAN relaxation, 6 runs (77 to 82 atoms): 26 to 43 s each on 16 vCPUs (AMD EPYC, Intel Xeon).", "r²SCAN single point, 6 runs (77 to 82 atoms): 7 to 11 s each on 16 vCPUs (AMD EPYC).", "HSE06 single point, 6 runs (77 to 82 atoms): 12 to 21 s each on 16 vCPUs (AMD EPYC, Intel Xeon)."]}